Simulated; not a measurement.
{"film": "amorphous In–Ga oxide (In:Ga = 1:5)", "defect": "an oxygen vacancy", "series": "Oxygen vacancies in amorphous In–Ga oxide (In:Ga = 1:5), from site to site", "method": "Plane-wave PAW DFT in our DFT code, at the one k-point (¼, ¼, ¼) and at the film's own fixed lattice. r²SCAN found the structures, with the middle of a smooth cutoff at 330 eV in the searches and then at 540 eV. HSE06, DD-PBE0 and HISS are single points at those structures, at 510 eV. DD-PBE0 has 1/ε∞ = 0.298 of exact exchange, by the film's calculated ε∞, and HISS is a double range-separated hybrid. An even number of electrons was relaxed without spin, and then tested for a lower magnetic state in r²SCAN, but in the hybrids only at saddles with a narrow gap. \"HSE06, relaxed\" is no single point, but has each structure converged again in HSE06. At each charge DFT relaxed starting structures about the site, and for a full shell that stayed there a learned potential proposed more. The lowest form at the site was taken, which needn't be the lowest in the cell. Where hops were searched, it then settled, step by step, into any lower minimum that it reaches with its electrons kept, either over less than 0.2 eV or, if that minimum is no hop away, by a way no higher than its lowest hop. Values are for the settled form unless they say otherwise. A vacancy lies at that O site of the perfect film which is left over when all O are matched to those by the least movement, so it can move while trapped electrons stay on some of the same metals. An ionised one often settles at another site, and its main level then includes that move. Annealing, which wasn't done, would let an ionised one find lower sites and the glass close up further about it, and so raise its levels. A hop moves an O or H by over 1.5 Å to another site, or changes what an H is bonded to. It keeps any trapped electrons at every minimum and saddle on its way, and in r²SCAN has a barrier back of at least 0.15 eV. Its barrier is r²SCAN's highest saddle over the start, with no zero-point energy or correction for images. Where it has several, those within 0.1 eV of that one were tested too, and some lower ones, as where its prefactor is large. Its rate adds the waiting time over any of them that lengthens the wait by a quarter or more in some method. An untested one may still be the slowest. A rate is along that one way, and counts no time in any minimum but the start. A hop's end may fall further. A single hop may be undone, so these aren't the activation energies of diffusion. Climbing-image nudged elastic bands (NEBs) ran towards the likeliest neighbouring minima. A saddle was sought at each hump, and any that converged was relaxed down both sides, until saddles, or NEBs with no hump, joined the two ends, or a few rounds had run. The lowest hops found are given, with each sort of end in turn. Rates are from harmonic transition-state theory with quantum modes and no thermal expansion, times Skodje and Truhlar's tunnelling factor for a parabolic barrier. A prefactor is one saddle's rate divided by exp(−barrier/kT), so it includes the zero-point energy, which the barrier leaves out. Every method's rate has r²SCAN's prefactor, in which any other mode within 15 cm⁻¹ of zero counts as 15. The modes are the whole cell's, at the lower cutoff. Structures and charges are r²SCAN's. In, Ga and Zn count as bonded to O within 2.65, 2.35 and 2.5 Å, and to H within 2.45, 2.2 and 2.25. A bond to O is broken or made if it passes that by 0.15 Å on both sides. Coordinates are in Å from the O, the vacant site, the H or the middle of two H.", "film's_making": "The film is modelled by 8 cubic, periodic and stoichiometric cells of 180 atoms, with no surface and no hydrogen of their own. A learned potential cooled each from a melt, at 10 K/ps from 1,900 to 700 K, at no pressure. r²SCAN relaxed the cells to zero pressure, though a cube keeps a shear stress of about 1 GPa, and aged them: it put a vacancy (neutral, and +2) or a proton at each O, or a hydride beside each metal atom, relaxed, undid that and relaxed again, and kept any form that was over 0.04 eV lower with no O–O or metal–metal bond. A wider search can still find lower ones. A sputtered or ALD film isn't made so, and its structure may differ.", "known_errors": "At 34 sites r²SCAN's search was repeated with twice the effort and another seed. Of their 50 lowest barriers, 37 stayed within 0.05 eV. The rest moved by a median of 24%, and three several-fold, mostly as the defect began in another form. At the full cutoff and with opposite finite differences, 12 hops' r²SCAN prefactors moved by 0.08 of a decade (root mean square; 20%), but the harmonic approximation itself wasn't tested. Converged again in cells eight times as large, in r²SCAN at the lower cutoff, 61 barriers moved by 0.10 eV (root mean square; 12% of their mean), and most where the defect rearranges the film widely. Nine more had saddles whose filled level lay over r²SCAN's conduction edge or within 0.3 eV of it, and at least four of those ionised. Even with their electrons kept at the defect, the nine fell by 25% on average (17% in HSE06 at those structures), and two by over 75%. At the same structures, 31 r²SCAN barriers differed in VASP by 0.05 eV (root mean square; 6%). Against the RPA at the same structures, 36 barriers of defects with H were on average 12% lower in r²SCAN, and 7 to 8% in HSE06 and DD-PBE0, while HISS's scattered by 12%. For 24 of bare vacancies, the root mean square difference was 5% in HSE06 and DD-PBE0, 10% in r²SCAN and 14% in HISS. ", "lab_check": "We found no measured barrier or rate that is known to be this defect's, so these values are unchecked. Models of films' anneals and transistors' drift that were built on like calculations have missed their tests against measurements.", "cell": {"atoms": "In12 Ga60 O108", "side_Å": 12.98, "film's_density_g/cm³": 5.5}, "site": "cell 8, site 99 (InGa2), an O that was chosen at random, apart from its cell's others", "charges": [{"charge": "+2", "start": {"vacant_O_site_in_the_perfect_film,_which_isn't_the_chosen_one": {"its_metals_(and_how_many_O_each_has)": "Ga at 1.86 Å (4 O), Ga at 1.88 Å (5 O), Ga at 2.20 Å (5 O)", "Bader_charge_e": -1.31, "electron's_potential_energy_over_the_mean_at_O_eV": 0.07}}, "search": "12 relaxations at neighbouring places, 21 NEBs and 25 saddles", "hops": [{"hop": "the vacancy moves", "saddles_on_the_way": 1, "film's_change": {"furthest_move": "O by 1.81 Å", "move_over_0.5_Å": "7 O and 2 Ga", "bonds_broken": "1 In–O and 5 Ga–O", "bonds_made": "6 Ga–O"}, "saddle": {"its_unstable_mode_moves_most": "O", "moving_O's_metals": "Ga at 1.78 Å (4 O), Ga at 1.81 Å (4 O)", "atoms_within_3.5_Å_of_the_moving_O_xyz": "O 0.00 0.00 0.00; Ga 1.45 0.91 -0.49; Ga -0.76 -1.64 0.11; O -0.81 -1.50 1.96; Ga 0.40 -0.14 2.61; O 0.61 2.60 -0.28; O 1.33 0.92 -2.39; Ga -1.07 2.62 0.67; O -2.49 -1.49 -0.61; O -2.16 2.05 -0.75; O 1.84 -1.26 2.17; O 3.02 1.07 0.39; O -0.22 -3.22 -0.63; Ga 0.31 -0.41 -3.36; Ga -2.10 1.15 -2.42; O 1.12 1.59 2.84; O 3.12 -1.41 -0.44", "imaginary_wavenumber_cm⁻¹": 140}, "end": {"metals_about_the_emptied_site": "Ga3"}, "end_over_the_start_eV": {"r²SCAN": -1.18, "HSE06": -1.17, "DD-PBE0": -1.14, "HISS": -1.11, "HSE06, relaxed": -1.18}, "barrier_eV": {"r²SCAN": 0.3, "HSE06": 0.34, "DD-PBE0": 0.37, "HISS": 0.42, "HSE06, relaxed": 0.33}, "barrier's_range_across_methods": {"eV": 0.12, "percent_of_their_mean": 35}, "zero-point_change_eV": -0.03, "rates": {"100 °C": {"prefactor_THz": 1.9, "log10_of_the_rate_per_second": {"r²SCAN": 8.3, "HSE06": 7.8, "DD-PBE0": 7.4, "HISS": 6.6, "HSE06, relaxed": 7.8}, "range_in_decades": 1.7}, "250 °C": {"prefactor_THz": 1.7, "log10_of_the_rate_per_second": {"r²SCAN": 9.4, "HSE06": 9.0, "DD-PBE0": 8.7, "HISS": 8.2, "HSE06, relaxed": 9.1}, "range_in_decades": 1.2}, "400 °C": {"prefactor_THz": 1.7, "log10_of_the_rate_per_second": {"r²SCAN": 10.0, "HSE06": 9.7, "DD-PBE0": 9.5, "HISS": 9.1, "HSE06, relaxed": 9.7}, "range_in_decades": 0.9}}}, {"hop": "the vacancy moves", "saddles_on_the_way": 1, "film's_change": {"furthest_move": "O by 1.66 Å", "move_over_0.5_Å": "2 O and 1 Ga", "bonds_broken": "2 Ga–O", "bonds_made": "4 Ga–O"}, "saddle": {"its_unstable_mode_moves_most": "Ga", "moving_O's_metals": "Ga at 1.78 Å (4 O), Ga at 1.80 Å (4 O)", "atoms_within_3.5_Å_of_the_moving_O_xyz": "O 0.00 0.00 0.00; Ga 1.76 0.00 -0.25; Ga -0.61 1.54 0.70; O 0.30 2.77 -0.37; O -1.00 -1.06 2.49; O 2.39 -1.70 -0.02; O -2.48 1.46 0.76; Ga -1.57 -2.30 1.19; O -2.73 -1.52 -0.04; Ga -0.40 -0.02 -3.12; O 2.76 1.34 0.77; O 2.67 0.56 -1.77; O -0.39 -3.24 0.11; Ga 0.72 -1.24 3.18", "imaginary_wavenumber_cm⁻¹": 69}, "end": {"metals_about_the_emptied_site": "Ga3"}, "end_over_the_start_eV": {"r²SCAN": 0.24, "HSE06": 0.24, "DD-PBE0": 0.24, "HISS": 0.33, "HSE06, relaxed": 0.24}, "barrier_eV": {"r²SCAN": 0.48, "HSE06": 0.47, "DD-PBE0": 0.49, "HISS": 0.57, "HSE06, relaxed": 0.48}, "barrier's_range_across_methods": {"eV": 0.09, "percent_of_their_mean": 19}, "zero-point_change_eV": -0.01, "rates": {"100 °C": {"prefactor_THz": 0.88, "log10_of_the_rate_per_second": {"r²SCAN": 5.5, "HSE06": 5.6, "DD-PBE0": 5.3, "HISS": 4.3, "HSE06, relaxed": 5.5}, "range_in_decades": 1.3}, "250 °C": {"prefactor_THz": 0.85, "log10_of_the_rate_per_second": {"r²SCAN": 7.3, "HSE06": 7.4, "DD-PBE0": 7.2, "HISS": 6.5, "HSE06, relaxed": 7.3}, "range_in_decades": 0.9}, "400 °C": {"prefactor_THz": 0.84, "log10_of_the_rate_per_second": {"r²SCAN": 8.4, "HSE06": 8.4, "DD-PBE0": 8.3, "HISS": 7.7, "HSE06, relaxed": 8.3}, "range_in_decades": 0.7}}}, {"hop": "the vacancy moves", "saddles_on_the_way": 2, "at_the_highest": "a rearrangement on the way", "film's_change": {"furthest_move": "O by 2.30 Å", "move_over_0.5_Å": "3 O, 4 Ga and 1 In", "bonds_broken": "1 In–O and 5 Ga–O", "bonds_made": "1 In–O and 9 Ga–O"}, "saddle": {"its_unstable_mode_moves_most": "Ga", "moving_O's_metals": "Ga at 1.84 Å (4 O), Ga at 1.91 Å (5 O)", "atoms_within_3.5_Å_of_the_moving_O_xyz": "O 0.00 0.00 0.00; Ga 1.25 -0.61 1.21; Ga -0.11 1.63 -0.98; Ga -1.30 -2.12 -0.95; O 0.43 0.59 -2.58; O 1.91 -2.17 0.51; O -1.97 1.93 -1.05; O 2.17 0.95 1.77; O -0.16 2.99 0.56; Ga -2.08 -0.91 2.07; O -2.31 -0.95 -1.92; Ga 2.22 0.54 -2.21; O -1.87 -2.46 0.75; O 0.20 -2.68 -1.84; O 0.90 -1.09 2.96; O -3.24 -0.11 0.70; Ga -3.12 0.50 -1.04", "imaginary_wavenumber_cm⁻¹": 86}, "end": {"metals_about_the_emptied_site": "Ga3"}, "end_over_the_start_eV": {"r²SCAN": -0.06, "HSE06": -0.19, "DD-PBE0": -0.21, "HISS": -0.23, "HSE06, relaxed": -0.21}, "barrier_eV": {"r²SCAN": 0.58, "HSE06": 0.6, "DD-PBE0": 0.65, "HISS": 0.76, "HSE06, relaxed": 0.61}, "barrier's_range_across_methods": {"eV": 0.19, "percent_of_their_mean": 29}, "zero-point_change_eV": -0.03, "rates": {"100 °C": {"prefactor_THz": 0.82, "log10_of_the_rate_per_second": {"r²SCAN": 4.1, "HSE06": 3.8, "DD-PBE0": 3.2, "HISS": 1.6, "HSE06, relaxed": 3.7}, "range_in_decades": 2.5}, "250 °C": {"prefactor_THz": 0.67, "log10_of_the_rate_per_second": {"r²SCAN": 6.3, "HSE06": 6.1, "DD-PBE0": 5.6, "HISS": 4.5, "HSE06, relaxed": 6.0}, "range_in_decades": 1.8}, "400 °C": {"prefactor_THz": 0.61, "log10_of_the_rate_per_second": {"r²SCAN": 7.5, "HSE06": 7.3, "DD-PBE0": 6.9, "HISS": 6.1, "HSE06, relaxed": 7.2}, "range_in_decades": 1.4}}}]}, {"charge": "0", "start": {"vacant_O_site_in_the_perfect_film": {"its_metals_(and_how_many_O_each_has)": "Ga at 1.87 Å (4 O), Ga at 1.89 Å (5 O), In at 2.13 Å (5 O)", "Bader_charge_e": -1.31, "electron's_potential_energy_over_the_mean_at_O_eV": 0.09}, "trapped_electrons": {"of_the_highest_filled_level": "Ga with 3 O has 23% (and gains 0.73 e), In with 4 O has 16% (and gains 0.50 e)", "closest_of_those_metals": "Ga–In at 2.74 Å, against 3.11 in the perfect film"}}, "search": "14 relaxations at neighbouring places, 13 NEBs and 12 saddles", "ionising": "It can give electrons to the conduction band. In r²SCAN the lowest such way found has its top 0.46 eV over the start. That is only an upper bound, and has no rate, since the band lies well over its true edge at this k-point.", "hops": "None with a converged saddle and its electrons trapped all the way was found within about 3.5 eV, which doesn't show that there is none."}], "note_on_the_runs": "A run of rough relaxations has up to four, with the time of all and the steps of the longest.", "run_times": ["rough r²SCAN relaxations of a search, in our DFT code, 7 runs (179 atoms): 189 to 866 s each on 4 vCPUs (AMD EPYC, Intel Xeon).", "rough r²SCAN bands, with their saddles and descents, in our DFT code, 34 runs (179 atoms): 152 to 4,823 s each on 8 vCPUs (AMD EPYC, Intel Xeon).", "r²SCAN saddle search and single point, in our DFT code, 4 runs (179 atoms): 213 to 1,399 s each on 8 vCPUs (AMD EPYC, Intel Xeon).", "single points in HSE06, DD-PBE0, HISS, with the search for lower states, in our DFT code, 6 runs (179 atoms): 40 to 68 s each on one H100.", "HSE06 saddle search and single point, in our DFT code, 3 runs (179 atoms): 26 to 31 s each on one H100.", "r²SCAN relaxation and single point, in our DFT code, 3 runs (179 atoms): 178 to 808 s each on 8 vCPUs (AMD EPYC, Intel Xeon).", "HSE06 relaxation and single point, in our DFT code, 3 runs (179 atoms): 23 s each on one H100.", "the whole cell's rough r²SCAN force constants, by finite differences, in our DFT code, 4 runs (179 atoms): 190 to 202 s each on one H100."]}